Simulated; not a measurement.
{"title": "Ir dissolved in Ta₄N₅", "series": ["Guests in Ta₄N₅, between the sites", "Guests in Ta₄N₅, on the N site", "Guests in Ta₄N₅, on the Ta site", "Ir in conducting nitrides, between the sites", "Ir in conducting nitrides, on a metal's site", "Ir in conducting nitrides, on a non-metal's site"], "method": "Plane-wave PAW DFT in our DFT code, in a neutral periodic cell of the ideal crystal, of fixed size, at 0 K, with no zero-point energy or spin–orbit coupling. The learned potential PET-MAD-S 1.6 proposed starting structures, and gives none of the values. r²SCAN relaxed them with quicker settings: a 2×2×2 k-mesh, a smearing of 0.2 eV, coarser grids, larger cores for a host's late metals, and plane waves that fade out around 390 eV. r²SCAN's energies are single points at those structures, on a 5×5×5 mesh (interpolated from a coarser one) with that cutoff at 570 eV and a search for lower electronic and magnetic states, and are extrapolated from a smearing of 0.1 eV to none. PBEsol, RPBE and optB86b-vdW gave single points on the coarse mesh, with spin only where r²SCAN has moments and with those structures stretched to each one's own lattice, and take r²SCAN's correction for the mesh. Tantalum has 13 valence electrons.", "definitions": "A solution energy is that of putting one guest atom in the crystal, and is positive where that costs energy. The guest comes from face-centred cubic Ir. A removed host atom goes to a reservoir at either of two limits. Each is where the host meets that pure element (body-centred cubic Ta; N₂ gas) or, if that comes first, where the other element's vacancies cost nothing. Each method has its own limits, which are named as in r²SCAN. These are outer bounds, which ignore antisites, the host's other compounds and any that the guest would form. A relaxation volume is by how much the defect would swell the crystal at a fixed shape (which the bulk modulus also assumes), from the cell's pressure. The strain energy is roughly what that swelling would take off the solution energy, and hasn't been taken off. A route's highest saddle includes the making of any vacancy, and so is its activation energy in equilibrium, along its easiest direction. Routes and sites that aren't listed aren't compared, and may be lower.", "known_errors": "These solution energies haven't been checked against measurements. Interstitials' barriers in compounds haven't been checked against measurements. In tests, a final mesh 1.6 times as dense moved 9 solution energies by 0.03 eV on average (0.9% of their size, and 0.06 eV at most). Cells of twice the size moved 15 solution energies by 0.05 eV on average (1.4% of their size, and 0.19 eV at most). VASP in our DFT code's place moved 9 solution energies by 0.01 eV on average (0.3% of their size, and 0.03 eV at most).", "host": {"name": "Ta₄N₅", "structure": "rock salt with ordered vacancies on a fifth of the metal sites", "space_group": "I4/m (87)", "r²SCAN lattice constants, Å": [6.864, 6.864, 4.267], "r²SCAN bulk modulus, GPa": 311, "supercell": "135 sites, at least 12.6 Å from their images", "formation energy, eV per atom": {"r²SCAN": -1.26, "PBEsol": -1.26, "RPBE": -0.89, "optB86b-vdW": -1.26}, "r²SCAN mean Bader charges, e": {"Ta": 2.19, "N": -1.75}, "r²SCAN chemical potentials, in eV from the pure elements'": {"Ta-rich": {"Ta": 0.0, "N": -2.27}, "N-rich (where Ta vacancies cost nothing)": {"Ta": -1.96, "N": -0.7}}}, "sites": {"on the Ta site": {"solution energy, eV": {"against pure Ta": {"r²SCAN": 5.4, "PBEsol": 5.93, "RPBE": 5.16, "optB86b-vdW": 5.69}, "Ta-rich": {"r²SCAN": 5.4, "PBEsol": 5.93, "RPBE": 5.16, "optB86b-vdW": 5.69}, "N-rich (where Ta vacancies cost nothing)": {"r²SCAN": 3.44, "PBEsol": 3.09, "RPBE": 3.39, "optB86b-vdW": 3.13}}, "agreement": "r²SCAN, PBEsol, RPBE and optB86b-vdW put its value against pure Ta from 5.16 to 5.93 eV, a spread of 14% of r²SCAN's value.", "in r²SCAN": {"guest's nearest atoms' distances, Å": {"N": [1.92, 1.99, 2.32]}, "guest's Bader charge, e": 0.24, "guest's Bader volume, Å³": 16.3, "guest's moment, μB": 0.0, "relaxation volume, Å³": 6.6, "those distances in the perfect crystal, Å": {"N": [2.07, 2.14, 2.14, 2.17, 2.2, 2.21]}, "guest's distance from the site, Å": 0.69, "largest move of a host atom, Å": 0.29, "strain energy of the fixed cell, eV": 0.03, "atoms around the guest (x y z from it, Å)": "N 0.48 1.79 -0.49; N -0.31 -0.64 1.86; N 1.83 -1.36 -0.41; Ta 2.41 0.76 -0.42; N -2.59 0.26 -0.47; Ta -1.52 2.18 -0.42; N -0.34 -0.65 -2.67; Ta 1.89 -1.19 1.65; N -0.95 -2.61 -0.46; Ta -2.33 0.04 1.60; Ta 1.72 -1.14 -2.44; N 2.54 0.90 1.76; Ta -1.10 -2.61 1.58; N -1.78 2.18 1.68; Ta -2.35 0.00 -2.47"}}, "on the N site": {"solution energy, eV": {"against pure N": {"r²SCAN": 4.19, "PBEsol": 4.29, "RPBE": 3.58, "optB86b-vdW": 4.2}, "Ta-rich": {"r²SCAN": 1.92, "PBEsol": 2.03, "RPBE": 1.97, "optB86b-vdW": 1.93}, "N-rich (where Ta vacancies cost nothing)": {"r²SCAN": 3.48, "PBEsol": 4.29, "RPBE": 3.38, "optB86b-vdW": 3.97}}, "agreement": "r²SCAN, PBEsol, RPBE and optB86b-vdW put its value against pure N from 3.58 to 4.29 eV, a spread of 17% of r²SCAN's value.", "in r²SCAN": {"guest's nearest atoms' distances, Å": {"N": [2.47, 2.47, 2.54, 2.55], "Ta": [2.52, 2.52, 2.56, 2.56, 3.04, 3.05]}, "guest's Bader charge, e": -0.97, "guest's Bader volume, Å³": 18.1, "guest's moment, μB": 0.0, "relaxation volume, Å³": 8.2, "those distances in the perfect crystal, Å": {"Ta": [2.14, 2.14, 2.17, 2.2, 2.21]}, "guest's distance from the site, Å": 1.14, "largest move of a host atom, Å": 0.18, "strain energy of the fixed cell, eV": 0.04, "atoms around the guest (x y z from it, Å)": "N 1.04 -0.27 -2.22; N 1.05 -0.27 2.22; Ta -1.02 0.50 -2.25; Ta -1.02 0.50 2.25; N 0.42 -2.50 0.00; N 1.73 1.88 0.01; Ta -1.75 -1.87 0.00; Ta -0.45 2.52 0.00; Ta 0.33 -2.17 -2.11; Ta 0.33 -2.18 2.11; N -1.76 -1.61 -2.17; N -1.76 -1.61 2.17; Ta -3.02 1.17 0.00; N 3.13 -0.90 0.00; Ta 1.78 1.64 -2.20; Ta 1.78 1.65 2.21; N -0.28 2.52 -2.13; N -0.28 2.52 2.13", "each Wyckoff site's energy over the lowest, with the quicker settings, eV": [["2b", 0.27], ["8h", 0.0]]}}, "added, as an interstitial": {"solution energy, eV": {"r²SCAN": 4.45, "PBEsol": 4.33, "RPBE": 4.44, "optB86b-vdW": 4.25}, "agreement": "r²SCAN, PBEsol, RPBE and optB86b-vdW put it from 4.25 to 4.45 eV, a spread of 4% of r²SCAN's value.", "in r²SCAN": {"form": "The guest lies off the sites, 1.44 Å from the nearest.", "guest's nearest atoms' distances, Å": {"N": [1.97, 2.43, 2.43, 2.43, 2.44]}, "guest's Bader charge, e": -0.1, "guest's Bader volume, Å³": 15.0, "guest's moment, μB": 0.0, "relaxation volume, Å³": 10.0, "atoms around the guest (x y z from it, Å)": "N 0.00 0.00 1.97; N 0.66 2.22 -0.75; N 2.22 -0.66 -0.75; N -2.22 0.66 -0.75; N -0.66 -2.22 -0.75; Ta 0.74 1.95 1.52; Ta 1.95 -0.74 1.53; Ta -0.74 -1.95 1.52; Ta -1.95 0.74 1.52; N 0.00 0.00 -2.80; Ta 2.75 1.52 -0.73; Ta 1.52 -2.75 -0.73; Ta -1.52 2.75 -0.73; Ta -2.76 -1.52 -0.73; N 2.79 1.29 1.41; N -1.29 2.78 1.41; N 1.29 -2.79 1.41; N -2.79 -1.29 1.41", "strain energy of the fixed cell, eV": 0.06}}}, "compared": {"Ta-rich": {"lowest of these sites": {"r²SCAN": "N site", "PBEsol": "N site", "RPBE": "N site", "optB86b-vdW": "N site"}, "each route's highest saddle over the guest on its lowest site, eV": {"as an interstitial": {"r²SCAN": 6.79, "PBEsol": 7.13, "RPBE": 6.6, "optB86b-vdW": 6.92}}}, "N-rich (where Ta vacancies cost nothing)": {"lowest of these sites": {"r²SCAN": "Ta site", "PBEsol": "Ta site", "RPBE": "N site", "optB86b-vdW": "Ta site"}, "each route's highest saddle over the guest on its lowest site, eV": {"as an interstitial": {"r²SCAN": 5.28, "PBEsol": 6.07, "RPBE": 5.18, "optB86b-vdW": 5.71}}}}, "run_times": ["r²SCAN relaxation of the perfect supercell, in our DFT code (135 atoms): 188 s on 16 vCPUs (AMD EPYC).", "r²SCAN single points at the full cutoff, on the fine mesh with a search for lower electronic states, and on the coarse mesh, in our DFT code (135 atoms): 1,738 s on 16 vCPUs (AMD EPYC 9755).", "single points in PBEsol, RPBE, optB86b-vdW, in our DFT code (135 atoms): 471 s on 8 vCPUs (Intel Xeon).", "relaxations of a reference crystal or molecule in each functional, in our DFT code, 8 runs (1 to 9 atoms): 7 to 374 s each on 8 vCPUs (AMD EPYC, Intel Xeon).", "a search for single sites' forms with the learned potential PET-MAD-S 1.6, which only proposes structures, 2 runs (135 atoms): 117 to 196 s each on 4 vCPUs (AMD EPYC).", "r²SCAN relaxations of one site, in our DFT code, 2 runs (135 atoms): 416 to 499 s each on 8 vCPUs (AMD EPYC).", "r²SCAN single points at the full cutoff, on the fine mesh with a search for lower electronic states, and on the coarse mesh, in our DFT code, 5 runs (135 to 136 atoms): 37 to 54 s each on one H100.", "single points in PBEsol, RPBE, optB86b-vdW, in our DFT code, 3 runs (135 to 136 atoms): 13 to 30 s each on one H100.", "a search for forms and paths with the learned potential PET-MAD-S 1.6, which only proposes structures, 2 runs (136 atoms): 3,136 to 3,226 s each on 8 vCPUs (AMD EPYC, Intel Xeon).", "a stretch of the search for the lowest path, which is many r²SCAN relaxations and elastic bands, in our DFT code, 2 runs (136 atoms): 633 to 1,153 s each on one H100.", "a search for forms and paths with the learned potential PET-OMat-S 1.0, which only proposes structures (136 atoms): 4,921 s on 8 vCPUs (AMD EPYC)."]}